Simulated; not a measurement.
{"series": "Wet etching by HF₂⁻, with 3 further water molecules: M(OH)₂(H₂O)–PH₂", "what_changes": "the element M", "about": "These values are gathered from the members' own records, and the series may have further members that aren't given here. A pair of members is compared in the methods that have both. The methods disagree on it if two put it in opposite orders, each by more than any stated margin, and it's otherwise too close to tell if one is within that margin. Signs are counted likewise. A percentage is null where the mean size is within the margin. Agreement between methods doesn't show that they're right.", "quantities": [{"quantity": "the free-energy barrier at 25 °C, in kJ/mol, as the largest rise from the separate reactants, their complex or an intermediate", "methods_and_checks": ["Each cluster is a free molecule, whose name gives the bond that breaks after a dash, or as atoms 1 and 2 of its SMILES, and one step's rate isn't a film's etch rate. The functionals' values are def2-TZVPD single points by PySCF 2.15.1, in SMD water unless another continuum is named, on B3LYP-D4's structures, which a learned potential proposed, and with B3LYP-D4's vibrations. Any CCSD(T) is Psi4 1.11's DLPNO, with MP2's correction to the basis limit and ωB97M-V's solvation. The separate reactants are the cluster alone, and the etchant with its waters, each at 1 mol/L but for water, which is pure. Every method's barrier is along the path whose top is the lowest found by ωB97M-V, though it may start from a minimum beside that path, and every method's highest free energy is on that same path, which needn't be the lowest by the other methods. These calculations missed their check against measurements. ωB97M-V's barriers are 13 kJ/mol (17%) off on average for molecules in water, and order 49 of 53 clearly different pairs rightly, but its differences are about as far off as the measured ones are large. Against films' etch rates it's 27 kJ/mol (30%) off for Si, Ge and their compounds, and 44 (54%) too low for metals' oxides. It orders only 24 of 35 clear pairs of films rightly, and wrongly makes nitride faster than silica in dilute HF, and Ge slower than Si in H₂O₂.", "A metal starts with at most four neighbours here, fewer than it has in many solids, and so may react far more easily than its film. Its levels include its uptake of water, which is taken to be fast, so they aren't like for like with a nonmetal's. It can take up only the case's own few waters, which it shares with any second metal, so it may still have too few."], "members": [{"member": "Ga(OH)₂(H₂O)–PH₂", "note": "Binding first.", "ωB97M-V": 79.6, "PBE0-D3(BJ)": 66.9, "r²SCAN-D4": 64.7, "LC-ωPBE-D3(BJ)": 60.5, "ωB97M-V in C-PCM": 85.6}, {"member": "In(OH)₂(H₂O)–PH₂", "note": "Binding first.", "ωB97M-V": 79.3, "PBE0-D3(BJ)": 71.1, "r²SCAN-D4": 69.7, "LC-ωPBE-D3(BJ)": 62.5, "ωB97M-V in C-PCM": 89.6}], "agreement": {"margin": 4.0, "all methods": {"on_each_member's_sign": {"agree": 2, "disagree": 0}, "on_each_pair's_order": {"agree": 0, "disagree": 0, "too_close_to_tell": 1}}, "PBE0-D3(BJ) against ωB97M-V": {"on_each_member's_sign": {"agree": 2, "disagree": 0}, "on_each_pair's_order": {"agree": 0, "disagree": 0, "too_close_to_tell": 1}, "mean_difference": -10.4, "mean_absolute_difference_as_percent_of_the_mean_size": 13.2, "mean_absolute_difference_in_changes_between_members_as_percent_of_their_mean_size": null}, "r²SCAN-D4 against ωB97M-V": {"on_each_member's_sign": {"agree": 2, "disagree": 0}, "on_each_pair's_order": {"agree": 0, "disagree": 0, "too_close_to_tell": 1}, "mean_difference": -12.2, "mean_absolute_difference_as_percent_of_the_mean_size": 15.4, "mean_absolute_difference_in_changes_between_members_as_percent_of_their_mean_size": null}, "LC-ωPBE-D3(BJ) against ωB97M-V": {"on_each_member's_sign": {"agree": 2, "disagree": 0}, "on_each_pair's_order": {"agree": 0, "disagree": 0, "too_close_to_tell": 1}, "mean_difference": -17.9, "mean_absolute_difference_as_percent_of_the_mean_size": 22.6, "mean_absolute_difference_in_changes_between_members_as_percent_of_their_mean_size": null}, "ωB97M-V in C-PCM against ωB97M-V": {"on_each_member's_sign": {"agree": 2, "disagree": 0}, "on_each_pair's_order": {"agree": 0, "disagree": 0, "too_close_to_tell": 1}, "mean_difference": 8.15, "mean_absolute_difference_as_percent_of_the_mean_size": 10.3, "mean_absolute_difference_in_changes_between_members_as_percent_of_their_mean_size": null}}}, {"quantity": "the path's highest free energy above the separate reactants at 25 °C, in kJ/mol", "methods_and_checks": ["Each cluster is a free molecule, whose name gives the bond that breaks after a dash, or as atoms 1 and 2 of its SMILES, and one step's rate isn't a film's etch rate. The functionals' values are def2-TZVPD single points by PySCF 2.15.1, in SMD water unless another continuum is named, on B3LYP-D4's structures, which a learned potential proposed, and with B3LYP-D4's vibrations. Any CCSD(T) is Psi4 1.11's DLPNO, with MP2's correction to the basis limit and ωB97M-V's solvation. The separate reactants are the cluster alone, and the etchant with its waters, each at 1 mol/L but for water, which is pure. Every method's barrier is along the path whose top is the lowest found by ωB97M-V, though it may start from a minimum beside that path, and every method's highest free energy is on that same path, which needn't be the lowest by the other methods. These calculations missed their check against measurements. ωB97M-V's barriers are 13 kJ/mol (17%) off on average for molecules in water, and order 49 of 53 clearly different pairs rightly, but its differences are about as far off as the measured ones are large. Against films' etch rates it's 27 kJ/mol (30%) off for Si, Ge and their compounds, and 44 (54%) too low for metals' oxides. It orders only 24 of 35 clear pairs of films rightly, and wrongly makes nitride faster than silica in dilute HF, and Ge slower than Si in H₂O₂.", "A metal starts with at most four neighbours here, fewer than it has in many solids, and so may react far more easily than its film. Its levels include its uptake of water, which is taken to be fast, so they aren't like for like with a nonmetal's. It can take up only the case's own few waters, which it shares with any second metal, so it may still have too few."], "members": [{"member": "Ga(OH)₂(H₂O)–PH₂", "ωB97M-V": 44.9, "PBE0-D3(BJ)": 30.9, "r²SCAN-D4": 20.6, "LC-ωPBE-D3(BJ)": 38.7, "ωB97M-V in C-PCM": 33.1}, {"member": "In(OH)₂(H₂O)–PH₂", "ωB97M-V": 54.6, "PBE0-D3(BJ)": 48.3, "r²SCAN-D4": 31.1, "LC-ωPBE-D3(BJ)": 44.7, "ωB97M-V in C-PCM": 42.2}], "agreement": {"margin": 4.0, "all methods": {"on_each_member's_sign": {"agree": 2, "disagree": 0}, "on_each_pair's_order": {"agree": 1, "disagree": 0}}, "PBE0-D3(BJ) against ωB97M-V": {"on_each_member's_sign": {"agree": 2, "disagree": 0}, "on_each_pair's_order": {"agree": 1, "disagree": 0}, "mean_difference": -10.2, "mean_absolute_difference_as_percent_of_the_mean_size": 20.4, "mean_absolute_difference_in_changes_between_members_as_percent_of_their_mean_size": 79.4}, "r²SCAN-D4 against ωB97M-V": {"on_each_member's_sign": {"agree": 2, "disagree": 0}, "on_each_pair's_order": {"agree": 1, "disagree": 0}, "mean_difference": -23.9, "mean_absolute_difference_as_percent_of_the_mean_size": 48.0, "mean_absolute_difference_in_changes_between_members_as_percent_of_their_mean_size": 8.2}, "LC-ωPBE-D3(BJ) against ωB97M-V": {"on_each_member's_sign": {"agree": 2, "disagree": 0}, "on_each_pair's_order": {"agree": 1, "disagree": 0}, "mean_difference": -8.05, "mean_absolute_difference_as_percent_of_the_mean_size": 16.2, "mean_absolute_difference_in_changes_between_members_as_percent_of_their_mean_size": 38.1}, "ωB97M-V in C-PCM against ωB97M-V": {"on_each_member's_sign": {"agree": 2, "disagree": 0}, "on_each_pair's_order": {"agree": 1, "disagree": 0}, "mean_difference": -12.1, "mean_absolute_difference_as_percent_of_the_mean_size": 24.3, "mean_absolute_difference_in_changes_between_members_as_percent_of_their_mean_size": 6.2}}}]}